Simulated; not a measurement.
{"material": "Pm-3n Nb₃Sn(100) on P2₁ HfZrO₄(001) [ferroelectric hafnia (100)]", "family": "metals on semiconductors and insulators", "design": {"substrate": "HfZrO4 P2_1", "film": "Nb3Sn", "fit": 1}, "method": "One abrupt interface between two stoichiometric slabs in vacuum, at 0 K, with the film strained to the substrate. Indices are on the axes of each space group's standard setting. Each crystal was relaxed beforehand in r²SCAN+rVV10 in VASP. The learned potential PET-MAD ranked its faces and endings, and with D3 chose the arrangement, and but for magnetic metals and some other magnets set the film's thinning and inner displacements and each slab's far face, which DFT holds as they are. r²SCAN+rVV10 in our DFT code (PAW, 480 eV, dipole correction) relaxed up to 6 Å on each side of the interface, and the same atoms of each slab alone, for up to three pairs of endings. The values are those of the pair with the highest work of separation less the cost of its two cuts, which is the potential's less what the bare slabs gain in DFT. Band edges are those of the unstrained bulk crystals in HSE06, plus any spin–orbit shift from r²SCAN in VASP, lined up by the atoms' potentials in each slab's middle, and followed to the interface along any field there.", "check_against_measurements": {"summary": "The barriers were compared with published measurements on 249 pairs, whatever face was measured and with a pair's two barriers related by its measured gap, and were 0.45 eV off for electrons and 0.53 for holes (root mean square), with the largest misses on wide gaps. Their differences between two substrates under one metal beat predicting none, though for electrons only narrowly without the gaps of over 5 eV, but those between two metals on one substrate didn't: they were 0.44 eV off against 0.38, though 70% of those measured at 0.2 eV or more had the right sign. The works were compared with those of 62 pairs, mostly from liquid drops on ceramics or glass and then raised by 28% (the median by which the solid metals' calculated surface energies exceed their liquids' measured surface tensions), and were 0.76 J/m² too high on average, most of all on nitrides, SiC and diamond, and their differences were worse than predicting none (1.04 against 0.54 J/m²). The dipole is unchecked. Where two metals' barriers were calculated to differ by 0.65 eV or more, the measured difference was typically a third of that, so a ranking of metals is the calculation's, and may not hold in real contacts. The 25 electron barriers that were calculated at 0.6 eV or less, with 1.5 eV or more for holes, were 0.5 eV too low on average. About a fifth of the library was added after this comparison: most of its magnets, ordered alloys and semimetals, every crystal of over 24 atoms, and those with Pr, Nd or a noble gas. Eleven electron barriers with those metals, seven of them Cr's, were then 0.77 eV off, or 0.43 without Cr on BN, which was 2.2 eV too low. Three more were stopped unfinished.", "properties": {"electron barrier": {"bar": "missed, with an error in a change of substrate of 0.63 eV, against a bar of 0.40 and 1.31 for predicting no change", "least_change_taken_as_resolved": "0.65 eV"}, "hole barrier": {"bar": "missed, with an error in a change of substrate of 0.80 eV, against a bar of 0.40 and 1.71 for predicting no change", "least_change_taken_as_resolved": "0.8 eV"}}, "failed": {"a barrier's change between two metals on one substrate": "an error of 0.44 eV, against a bar of 0.40 and 0.38 for predicting no change", "work of separation": "an error in a change of 1.04 J/m², against a bar of 0.45 and 0.54 for predicting no change"}}, "known_limit": "Against measurements of liquid metals on crystals with a gap, this method's works of separation did worse than predicting no change. They are those of ideal, clean faces, and can be many times the measured ones, above all on diamond, SiC and nitrides.", "warnings": ["Under this face, HfZrO₄'s ordered cell has planes with unlike shares of Hf and Zr, where a random alloy's are alike. So its bare levels and the values belong to this ordering and ending, and needn't be the alloy's.", "HfZrO₄ is a small ordered cell, which stands for a crystal whose mixed atoms are usually disordered. Its gap and band edges may differ from a random one's by a few tenths of an eV.", "Nothing tests how far the two crystals would react in time, or whether this interface could be grown. Other faces, endings or oxygen contents can give very different values."], "caution": "Some of these results are doubtful; see the notes after them.", "substrate": {"formula": "HfZrO4", "space_group": "P2_1", "lattice_lengths_A": [5.039, 5.06, 5.247], "face": "(001)", "cells_in_the_ending": 1, "outer_planes_before_relaxing": "O, O at 0.5 Å, Zr at 1.1 Å, Zr at 1.4 Å (the cut goes through a plane of O₂, and leaves it partly filled, with O)", "on_the_relaxed_bare_face": "each element's outermost atom lies at a depth of 0.0 Å for O, 1.0 Å for Zr and 3.5 Å for Hf", "hse06_gap_eV": 5.72, "r2scan_rvv10_gap_without_spin_orbit_coupling_eV": 4.6, "spin_orbit_coupling_included": true, "bare_ionisation_energy_eV": 8.58, "bare_electron_affinity_eV": 2.86}, "film": {"formula": "Nb3Sn", "space_group": "Pm-3n", "lattice_lengths_A": [5.291, 5.291, 5.291], "face": "(100)", "cells_in_the_ending": 1, "outer_planes_before_relaxing": "Nb, Nb₂Sn at 1.3 Å, Nb at 2.6 Å", "on_the_relaxed_bare_face": "each element's outermost atom lies at a depth of 0.0 Å for Nb and 1.2 Å for Sn", "note": "The lattice lengths are the unstrained crystal's, and the bare levels the strained film's.", "bare_work_function_eV": 3.56}, "fit": "1 cell of Nb₃Sn(100) on 1 of HfZrO₄(001), with [001] along [100], in 25.5 Å² and 68 atoms; the film is strained by −4.4% and −4.8% in the plane and +3.6% along its normal", "values": {"electron_barrier_eV": 1.12, "hole_barrier_eV": 4.6, "work_of_separation_J_per_m2": 2.45, "shortest_distance_across_A": 2.18, "interface_dipole_eV": -0.42}, "standard_errors": {"work_of_separation_J_per_m2": 0.02, "electron_barrier_eV": 0.06, "hole_barrier_eV": 0.06, "interface_dipole_eV": 0.15, "shortest_distance_across_A": 0.02}, "definitions": {"electron_barrier_eV": "The substrate's conduction edge less the Fermi level.", "hole_barrier_eV": "The Fermi level less the substrate's valence edge.", "work_of_separation_J_per_m2": "The energy to part the interface into two relaxed slabs, with the film still strained.", "shortest_distance_across_A": "The shortest distance between an atom of the substrate and one of the film.", "interface_dipole_eV": "How far joining raises the film's levels against the substrate's, from where a common vacuum level puts them.", "standard_errors": "Rough allowances for tied endings, a field in a slab, charge in r²SCAN's bands or a semimetal's gap on the k-mesh. They aren't statistical, and leave out the method's own error."}, "search": ["the learned potential PET-MAD, with D3's dispersion, relaxed 32 placings of 4 pairs of endings, and has a work of separation of 2.75 J/m² for this one", "HfZrO₄ ends, before relaxing and in one cell of its face, in O, O at 0.5 Å, Zr at 1.1 Å, Zr at 1.4 Å (the cut goes through a plane of O₂, and leaves it partly filled, with O)", "Nb₃Sn ends, before relaxing and in one cell of its face, in Nb, Nb₂Sn at 1.3 Å, Nb at 2.6 Å", "HfZrO₄'s indices are on its ordered cell's axes, and its (001) is the (100) face of its parent ferroelectric hafnia"], "other_endings": ["in the same DFT with HfZrO₄ ending in O, O at 0.5 Å, Hf at 1.0 Å, Hf at 1.4 Å (the cut goes through a plane of O₂, and leaves it partly filled, with O), which ranks 0.04 J/m² behind: electron barrier 1.25 eV, hole barrier 4.47 eV, dipole −0.71 eV and work of separation 2.42 J/m², with a bare ionisation energy of 8.74 eV for HfZrO₄ and Nb–O nearest across (its joined cell's furthest atom, of O, moved 0.29 Å)", "in the same DFT with Nb₃Sn ending in Nb₂Sn, Nb at 1.3 Å, Nb₂Sn at 2.6 Å, which ranks 0.63 J/m² behind: electron barrier 1.54 eV, hole barrier 4.18 eV, dipole −0.23 eV and work of separation 1.82 J/m², with a bare work function of 4.16 eV for Nb₃Sn and Nb–O nearest across (its joined cell's furthest atom, of O, moved 0.60 Å)", "another pair of endings ties with the first, in this ranking or in the potential's alone, so its values could have come first"], "bonding": "shortest distance across 2.18 Å (Nb–O, the film's atom first); contacts within 1.17 times their covalent radii and 0.7 Å of both atoms' shortest: Nb–O 19.6 per nm² at 2.18–2.42 Å, Sn–Zr 3.9 per nm² at 3.42 Å", "structure": {"cell_A": [[5.039, 0.0, 0.0], [0.0, 5.06, 0.0], [0.0, 0.0, 48.0]], "symbols": "O O Hf Hf O O O O Zr Zr O O O O Hf Hf O O O O Zr Zr O O O O Hf Hf O O O O Zr Zr O O O O Hf Hf O O O O Zr Zr O O Nb Nb Sn Nb Nb Nb Sn Nb Nb Nb Sn Nb Nb Nb Sn Nb Nb Nb Sn Nb", "substrate_atoms": 48, "positions_from_the_learned_potential_A": [[0.01, 1.22, 7.2], [2.49, 3.9, 7.39], [1.21, 2.5, 8.13], [3.81, 0.03, 8.31], [2.71, 1.57, 9.0], [0.1, 3.77, 9.24], [0.1, 1.25, 9.78], [2.78, 4.21, 10.12], [3.83, 2.51, 10.74], [1.19, 0.0, 11.03], [2.17, 1.77, 11.62], [4.86, 3.79, 12.05], [4.84, 1.26, 12.36], [2.17, 4.34, 12.84], [1.16, 2.52, 13.36], [3.87, 5.05, 13.69], [2.86, 1.8, 14.22], [0.2, 3.78, 14.74], [0.19, 1.25, 14.91], [2.89, 4.36, 15.46], [3.86, 2.51, 15.99], [1.18, 5.04, 16.32], [2.14, 1.83, 16.85], [4.84, 3.78, 17.39], [4.83, 1.25, 17.56], [2.17, 4.34, 18.08], [1.16, 2.52, 18.61], [3.87, 5.05, 18.94], [2.86, 1.8, 19.46], [0.2, 3.78, 19.99], [0.19, 1.25, 20.16], [2.9, 4.36, 20.7], [3.86, 2.51, 21.23], [1.18, 5.04, 21.56], [2.14, 1.83, 22.09], [4.87, 3.79, 22.64], [4.81, 1.25, 22.82], [2.2, 4.33, 23.43], [1.18, 2.52, 23.83], [3.9, 0.01, 24.18], [2.82, 1.76, 24.81], [0.15, 3.78, 25.19], [0.22, 1.3, 25.36], [2.98, 4.35, 26.3], [3.92, 2.45, 26.53], [1.11, 0.0, 26.7], [2.25, 1.57, 27.56], [0.09, 3.69, 27.83], [0.97, 4.11, 40.51], [0.97, 1.42, 40.51], [3.49, 2.76, 40.8], [3.49, 0.24, 39.4], [2.26, 2.76, 38.01], [4.72, 2.76, 38.01], [0.97, 0.23, 37.89], [3.49, 0.24, 36.61], [0.97, 4.06, 35.24], [0.97, 1.47, 35.24], [3.49, 2.77, 35.24], [3.49, 0.23, 33.87], [2.25, 2.78, 32.54], [4.73, 2.78, 32.54], [0.97, 0.26, 32.5], [3.49, 0.2, 31.13], [0.96, 4.11, 29.83], [1.02, 1.47, 29.47], [3.5, 2.71, 29.94], [3.62, 0.12, 28.36]], "relaxed_positions_A": [[0.01, 1.22, 7.2], [2.49, 3.9, 7.39], [1.21, 2.5, 8.13], [3.81, 0.03, 8.31], [2.71, 1.57, 9.0], [0.1, 3.77, 9.24], [0.1, 1.25, 9.78], [2.78, 4.21, 10.12], [3.83, 2.51, 10.74], [1.19, 0.0, 11.03], [2.17, 1.77, 11.62], [4.86, 3.79, 12.05], [4.84, 1.26, 12.36], [2.17, 4.34, 12.84], [1.16, 2.52, 13.36], [3.87, 5.05, 13.69], [2.86, 1.8, 14.22], [0.2, 3.78, 14.74], [0.19, 1.25, 14.91], [2.89, 4.36, 15.46], [3.86, 2.51, 15.99], [1.18, 5.04, 16.32], [2.14, 1.83, 16.85], [4.84, 3.78, 17.39], [4.83, 1.25, 17.56], [2.17, 4.34, 18.08], [1.16, 2.52, 18.61], [3.87, 5.05, 18.94], [2.86, 1.8, 19.46], [0.2, 3.78, 19.99], [0.19, 1.25, 20.16], [2.9, 4.36, 20.7], [3.86, 2.51, 21.23], [1.18, 5.04, 21.56], [2.14, 1.83, 22.09], [4.86, 3.79, 22.6], [4.82, 1.24, 22.81], [2.19, 4.34, 23.38], [1.16, 2.52, 23.85], [3.86, 0.02, 24.21], [2.81, 1.77, 24.79], [0.17, 3.8, 25.15], [0.2, 1.31, 25.38], [3.0, 4.38, 26.19], [3.91, 2.5, 26.55], [1.14, 0.02, 26.69], [2.26, 1.59, 27.52], [0.14, 3.7, 27.79], [0.96, 4.12, 40.53], [0.96, 1.43, 40.54], [3.48, 2.78, 40.82], [3.48, 0.25, 39.42], [2.24, 2.78, 38.03], [4.71, 2.78, 38.03], [0.96, 0.25, 37.91], [3.48, 0.25, 36.63], [0.96, 4.08, 35.26], [0.95, 1.48, 35.26], [3.48, 2.78, 35.26], [3.49, 0.24, 33.88], [2.26, 2.81, 32.53], [4.73, 2.79, 32.57], [0.97, 0.28, 32.51], [3.47, 0.24, 31.1], [0.95, 4.14, 29.81], [1.06, 1.49, 29.46], [3.51, 2.74, 29.94], [3.65, 0.13, 28.38]], "largest_force_eV_per_A": 0.054}, "notes_on_the_results": {"warnings": ["HfZrO₄'s bare levels, and so the dipole, are those of its partly filled plane, and may be far from a real surface's. So may the line-up, where the crystals hardly bond."]}, "run_times": ["structure search with the learned potential PET-MAD and D3 (68 atoms): 134 s on 16 vCPUs (Intel Xeon).", "r²SCAN+rVV10 potentials and edges of a bulk crystal in our DFT code (12 atoms): 9 s on 16 vCPUs (AMD EPYC).", "HSE06 band edges of a bulk crystal in our DFT code (12 atoms): 15 s on 16 vCPUs (Intel Xeon).", "r²SCAN+rVV10 relaxation of a slab in our DFT code, 7 runs (20 to 68 atoms): 36 to 484 s each on 16 vCPUs (AMD EPYC, Intel Xeon).", "r²SCAN+rVV10 single point of a slab in our DFT code, 7 runs (20 to 68 atoms): 24 to 314 s each on 16 vCPUs (AMD EPYC, Intel Xeon)."]}